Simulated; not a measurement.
{"formula": "PbTa3(PO4)6", "space_group": "R3", "property": "band gap", "method": {"name": "HSE06, without phonons or spin–orbit coupling, but for the values that name the coupling", "program": "dft", "known_error": "We have no test on such magnets, and in our tests on 44 magnetic insulators of 3d metals HSE06 missed the measured gap by 0.7 eV on average."}, "notes": ["The least direct gap is taken within one spin.", "That is with the moments along c, and is only an estimate, since a magnet's band edges may be other states in the two methods.", "Coordinates of k are in the reciprocal axes of the conventional cell.", "The remaining notes are on the crystal's structure and ground state.", "r²SCAN can choose the wrong magnetic order, or give one to a crystal that really has none."], "caution": "The crystal's structure or ground state is in some doubt; see the notes after the results.", "values": {"band_gap_eV": 1.25, "gap_type": "between opposite spins", "valence_top_at": "zone-boundary point k = (0.5, 0, 0.5)", "conduction_bottom_at": "zone-boundary point k = (0, 0.5, 1)", "least_direct_gap_eV": 3.29, "least_direct_gap_at": "zone-boundary point k = (0, 0, 1.5)", "band_gap_with_spin_orbit_eV": 1.25, "sizes_of_the_largest_moments_within_atomic_spheres_μB": {"Pb": 0.22}}, "structure": {"cell": {"a": 8.687, "c": 22.566}, "sites": [["Pb", "3a", 0, 0, -0.0031], ["Ta", "3a", 0, 0, 0.2167], ["Ta", "3a", 0, 0, 0.5006], ["Ta", "3a", 0, 0, 0.7157], ["P", "9b", 0.0014, 0.7125, 0.1093], ["P", "9b", 0.0687, 0.3838, 0.2746], ["O", "9b", 0.0117, 0.1851, 0.2689], ["O", "9b", 0.0267, 0.8215, 0.4566], ["O", "9b", 0.0609, 0.8487, 0.7632], ["O", "9b", 0.0772, 0.8367, 0.0578], ["O", "9b", 0.1581, 0.6871, 0.8315], ["O", "9b", 0.1685, 0.4182, 0.6078], ["O", "9b", 0.1836, 0.47, 0.2197], ["O", "9b", 0.1874, 0.4593, 0.3302]], "relaxed_in": "r²SCAN", "starting_structure": "a guess, made by putting other elements into another crystal's structure, and relaxing or resizing it with learned potentials"}, "ground_state": {"method": "r²SCAN", "program": "dft", "energy_above_hull_meV_per_atom": 5, "band_gap_eV": 0.49, "band_gap_with_spin_orbit_eV": 0.49, "magnetic_order": "ferromagnetic", "kind_of_order_is_decided_in_this_method": false}, "notes_on_the_results": {"notes": ["The valence top is in the majority spin, and the conduction bottom in the other.", "Spin–orbit coupling doesn't change the gap in r²SCAN on this structure, and so is taken not to change HSE06's.", "The remaining notes are on the crystal's structure and ground state.", "The magnetic order is undecided, since the lowest states are too close to rank with confidence. The spins lie 8.7 Å or more apart and hardly couple, so they would be paramagnetic at all but the lowest temperatures.", "The gap depends on the order: in r²SCAN and on the same k-points, another state, with opposed spins and no net moment, has a gap that is 0.05 eV wider.", "By the formula's charges, its Pb has a partly filled s shell, so in the real crystal those ions may split into two valences, and have no moments. In our tests the lowest forms of BaBiO₃, SrBiO₃ and BiO₂ had two Bi sites and no moments."]}, "run_times": {"this_property": ["HSE06 single point with band energies (34 atoms, 16 k-points, bands at 3 k-points, spin-polarised): 3.4 min on 16 vCPUs (Intel Xeon)."]}}